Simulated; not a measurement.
{"formula": "CdGaSbSe", "space_group": "R3m", "property": "surface energy and band edges", "of": {"face": "(1 0 -1 1)", "terminations": ["Cd, with Sb at 0.48 Å beneath it as cut", "Se, with Ga at 0.42 Å beneath it as cut"]}, "method": {"name": "r²SCAN+rVV10 on a slab, with HSE06 for the band edges that are marked so", "program": "dft", "known_error": "We haven't tested such a face's values against measurement."}, "notes": ["The surface stress is rough: in our test on one face of a metal, it went from 0.8 to 1.9 N/m with the mesh and the thickness.", "The cut breaks 6.5 Cd–Se (2.68 Å) and 3.2 Ga–Sb (2.63 Å) bonds per nm², for the two new faces together.", "The slab's two sides differ, so its energy and stress are their means, and any pair of numbers is in the order of the terminations.", "The slab is bare and stoichiometric. A learned potential (PET-OMat) chose its cut and starting positions, from which r²SCAN+rVV10 relaxed it, with its middle held. A reconstruction may have been missed.", "The remaining notes are on the crystal's structure and ground state.", "Without spin–orbit coupling, a narrow gap in r²SCAN+rVV10 of a compound of Sb, Te, Hg or Tl can be too wide as well as too narrow.", "With spin–orbit coupling a gap in r²SCAN+rVV10 is usually too narrow, so it needn't be nearer the real one than the gap without."], "caution": "Some of these results are doubtful; see the notes after them.", "values": {"mean_surface_energy_J_per_m2": 0.75, "ionisation_energy_eV": null, "electron_affinity_eV": null, "mean_tensile_surface_stress_averaged_over_directions_N_per_m": 0.1, "outer_atoms_move_out_from_slab_middle_A": [{"Cd": -0.96}, {"Se": 0.18}]}, "structure": {"cell": {"a": 4.305, "c": 21.238}, "sites": [["Cd", "3a", 0, 0, 0], ["Ga", "3a", 0, 0, 0.4956], ["Sb", "3a", 0, 0, 0.8692], ["Se", "3a", 0, 0, 0.3799]], "relaxed_in": "r²SCAN+rVV10", "starting_structure": "a guess, made by putting other elements into a structure that a learned potential had relaxed, and scaling its cell", "slab": {"atoms": 24, "thickness_A": 22.0, "surface_cell": {"a": 4.31, "b": 7.5, "gamma": 106.7}}}, "ground_state": {"method": "r²SCAN+rVV10", "program": "dft", "energy_above_hull_meV_per_atom": 13, "magnetic_order": "none"}, "notes_on_the_results": {"notes": ["Once relaxed, the slab seems to have an electric field inside, which tilts its levels from one face to the other. So its levels are unreliable, and aren't given as values.", "Relaxing moves Cd atoms by up to 1.1 Å, so the values are of a face that has rearranged, and may no longer end as it was cut.", "The slab has next to no gap, because its faces have states of their own or charge passes between them. Moments or a larger reconstruction could open a gap and lower the energy.", "The values leave out spin–orbit coupling, which takes the crystal's gap from 0.61 to 0.41 eV, and can move both band edges."]}, "run_times": {"this_property": ["The learned potential PET-OMat, first guess at the structure, which DFT may not use (4 atoms): 14 s on 4 vCPUs (AMD EPYC).", "The learned potential PET-OMat, screening and relaxations of candidate slabs, 3 runs (at most 128 atoms): from 29 s (1 face) to 2.3 min (12 faces) on 16 vCPUs, summing to 3.5 min.", "r²SCAN+rVV10 relaxation in a fixed cell, 7 runs (cell with vacuum): from 30 s (16 atoms, 18 k-points, 5 steps) to 87 s (40 atoms, 12 k-points, 6 steps) on 16 vCPUs (AMD EPYC), summing to 6.6 min.", "r²SCAN+rVV10 single point, 14 runs: from 18 s (28 atoms, 8 k-points, cell with vacuum) to 3.9 min (48 atoms, 56 k-points, cell with vacuum) on 16 vCPUs (AMD EPYC), summing to 17 min.", "r²SCAN+rVV10 single point, 6 runs: from 16 s (4 atoms, 256 k-points) to 2.0 min (4 atoms, 1,872 k-points) on 4 vCPUs (AMD EPYC), summing to 4.2 min.", "r²SCAN+rVV10 single point with band energies, 3 runs (cell with vacuum): from 91 s (40 atoms, 21 k-points, bands at 21 k-points) to 3.5 min (24 atoms, 104 k-points, bands at 35 k-points) on 16 vCPUs (AMD EPYC), summing to 6.6 min.", "r²SCAN+rVV10 single point with band energies (4 atoms, 196 k-points, bands at 1 k-point): 8 s on 4 vCPUs (AMD EPYC).", "HSE06 single point with band energies (4 atoms, 196 k-points, bands at 3 k-points): 24 s on 16 vCPUs (AMD EPYC).", "HSE06 single point, 3 runs (cell with vacuum): from 9.9 min (16 atoms, 15 k-points) to 21 min (28 atoms, 8 k-points) on 16 vCPUs (AMD EPYC), summing to 47 min.", "Together these used 22 vCPU-hours.", "These runs were for 4 cuts of its faces together."]}}